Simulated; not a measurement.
{"formula": "Y4Si7", "space_group": "C2/m", "property": "Bader charges", "method": {"name": "r²SCAN, with Bader's analysis of the density", "program": "our DFT code", "known_error": "In our tests on over 100 crystals, our DFT code's and VASP's mean charges of an element differed by 0.01 e in the median, and by about 0.3 e at most, in perchlorates, where our DFT code's match a calculation with all the electrons."}, "notes": ["Sites are numbered by element in the order of the structure's list, and are given only where an element's atoms differ by 0.05 e or more.", "A Bader charge is not an oxidation state: in a salt it's usually smaller, and in an alloy it also counts how the atoms share the space.", "Our own script averages the atoms' charges, and gives any maximum of the density on a bond between two like atoms of a non-metal or metalloid to those atoms.", "Electrons between the atoms, as in an electride, count as an atom's unless the density has a maximum there."], "caution": "The crystal's structure or ground state is in some doubt; see the notes after the results.", "structure": {"cell": {"a": 8.174, "b": 7.944, "c": 13.617, "beta": 91.26}, "sites": [["Y", "4i", 0.1273, 0, 0.1279], ["Y", "4i", 0.3727, 0, 0.8734], ["Y", "8j", 0.1342, 0.2533, 0.372], ["Si", "4i", 0.1157, 0, 0.6814], ["Si", "4i", 0.3614, 0, 0.4652], ["Si", "4i", 0.3831, 0, 0.2933], ["Si", "8j", 0.1212, 0.2389, 0.7875], ["Si", "8j", 0.1236, 0.2511, 0.9588]], "relaxed_in": "r²SCAN", "starting_structure": "a guess, made by putting other elements into another crystal's structure, and relaxing or resizing it with learned potentials"}, "values": {"mean_charges_e": {"Y": 1.59, "Si": -0.91}, "charges_of_unlike_sites_e": {"Si1": -0.93, "Si2": -1.07, "Si3": -0.96, "Si4": -0.88, "Si5": -0.83}, "mean_basin_volumes_Å3": {"Y": 16.1, "Si": 22.4}}, "ground_state": {"method": "r²SCAN", "program": "our DFT code", "energy_above_hull_meV_per_atom": 68, "magnetic_order": "none"}, "notes_on_the_results": {"notes": ["The remaining notes are on the crystal's structure and ground state.", "Learned potentials relaxed some other structures of this formula and put them higher, and DFT didn't calculate them, so one may still be lower."]}, "run_times": {"this_property": ["Our DFT code, r²SCAN single point with Bader charges (22 atoms, 200 k-points): 24 s on 16 vCPUs (AMD EPYC)."]}}